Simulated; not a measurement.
{"formula": "Fr2TcBr6", "space_group": "Fm-3m", "property": "Bader charges", "method": {"name": "r²SCAN+rVV10, with Bader's analysis of the density", "program": "our DFT code", "known_error": "In our tests on over 100 crystals, our DFT code's and VASP's mean charges of an element differed by 0.01 e in the median, and by about 0.3 e at most, in perchlorates, where our DFT code's match a calculation with all the electrons."}, "notes": ["A Bader charge is not an oxidation state: in a salt it's usually smaller, and in an alloy it also counts how the atoms share the space.", "Our own script averages the atoms' charges, and gives any maximum of the density on a bond between two like atoms of a non-metal or metalloid to those atoms.", "The values leave out spin–orbit coupling.", "The remaining notes are on the crystal's structure and ground state.", "Nearly all the compounds of Fr from which the hull is built are copies of like elements' compounds, so a missing competing phase is likelier than usual.", "Without a U, the gap in r²SCAN+rVV10 of a compound with moments on an open d shell can be several times too narrow.", "r²SCAN+rVV10 can choose the wrong magnetic order, or give one to a crystal that really has none."], "values": {"mean_charges_e": {"Fr": 0.86, "Tc": 1.43, "Br": -0.53}, "mean_basin_volumes_Å3": {"Fr": 40.1, "Tc": 13.8, "Br": 35.9}}, "structure": {"cell": {"a": 10.757}, "sites": [["Fr", "8c", 0.25, 0.25, 0.25], ["Tc", "4a", 0, 0, 0], ["Br", "24e", 0.235, 0, 0]], "relaxed_in": "r²SCAN+rVV10", "starting_structure": "a guess, made by putting other elements into another crystal's structure, with its cell estimated from like compounds, by learned potentials and a fit to DFT's volumes"}, "ground_state": {"method": "r²SCAN+rVV10", "program": "our DFT code", "energy_above_hull_meV_per_atom": 0, "magnetic_order": "antiferromagnetic"}, "run_times": {"this_property": ["Our DFT code, r²SCAN+rVV10 single point with Bader charges (18 atoms, 64 k-points, spin-polarised): 32 s on 16 vCPUs (Intel Xeon)."]}}